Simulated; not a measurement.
{"material": "InGaSe2", "space_group": "I4/mcm (140)", "method": "Plane-wave PAW DFT, on a perfect, fully ordered crystal, which may really be disordered, or stable only at another pressure or temperature. The main method, r²SCAN, relaxed it at 0 K within its space group, and searched its primitive cell for a lower electronic or magnetic state.", "no_result": "In r²SCAN it has a gap, of 0.021 eV on its k-mesh, and no Fermi surface was found, so no Hall coefficient was calculated.", "structure_in_r²SCAN": {"conventional_cell": {"lengths_A": [8.1214, 8.1214, 6.328], "angles_deg": [90.0, 90.0, 90.0]}, "primitive_vectors_A": [[-4.0607, 4.0607, 3.164], [4.0607, -4.0607, 3.164], [4.0607, 4.0607, -3.164]], "fractional_sites": [["In", 0.25, 0.25, 0.0], ["In", 0.75, 0.75, 0.0], ["Ga", 0.75, 0.25, 0.5], ["Ga", 0.25, 0.75, 0.5], ["Se", 0.6609, 0.1609, 0.8218], ["Se", 0.3391, 0.8391, 0.1782], ["Se", 0.1609, 0.3391, 0.5], ["Se", 0.8391, 0.6609, 0.5]]}, "run_times": ["r²SCAN relaxation of the crystal, with a search for lower electronic states, in the DFT code (8 atoms): 176 s on 32 vCPUs (AMD EPYC).", "r²SCAN Fermi sheets at 0 K, with their orbits in a magnetic field, in the DFT code (8 atoms): 34 s on 16 vCPUs (Intel Xeon)."]}